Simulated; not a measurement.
{"material": "4H SiC(10-10) on Pm-3m RbHgF₃(100)", "family": "junctions of semiconductors and insulators", "design": {"substrate": "RbHgF3", "film": "SiC 4H", "fit": 1}, "method": "One abrupt interface between two stoichiometric slabs in vacuum, at 0 K, with the film strained to the substrate. Indices are on the axes of each space group's standard setting. Each crystal was relaxed beforehand in r²SCAN+rVV10 in VASP. The learned potential PET-MAD ranked its faces and endings, and with D3 chose the arrangement, and but for magnetic metals and some other magnets set the film's thinning and inner displacements and each slab's far face, which DFT holds as they are. r²SCAN+rVV10 in our DFT code (PAW, 480 eV, dipole correction) relaxed up to 6 Å on each side of the interface, and the same atoms of each slab alone, for up to three pairs of endings. The values are those of the pair with the highest work of separation less the cost of its two cuts, which is the potential's less what the bare slabs gain in DFT. Band edges are those of the unstrained bulk crystals in HSE06, plus any spin–orbit shift from r²SCAN in VASP, lined up by the atoms' potentials in each slab's middle, and followed to the interface along any field there.", "check_against_measurements": {"summary": "The valence offsets were compared with published measurements on 103 pairs, whatever face was measured, and the conduction offsets on 40, many of them derived from measured gaps. They were 0.91 and 0.93 eV off (root mean square). Half of the valence offsets were within 0.38 eV, but 19 missed by over 1 eV, and the worst by 3.9 eV. Sorted afterwards, those with a face that is said to be made neutral by a partly filled plane, or with a warning of a field, did no better than predicting no change, and those with a gap of over 6 eV were about 1.2 eV off. The work and the dipole are unchecked. About a fifth of the library was added after this comparison: most of its magnets, ordered alloys and semimetals, every crystal of over 24 atoms, and those with Pr, Nd or a noble gas.", "properties": {"valence offset": {"bar": "missed, with a mean error in a change of 0.92 eV, against a bar of 0.35 and 1.76 for predicting no change", "least_change_taken_as_resolved": "0.95 eV"}, "conduction offset": {"bar": "missed, with a mean error in a change of 0.70 eV, against a bar of 0.35 and 1.42 for predicting no change", "least_change_taken_as_resolved": "0.95 eV"}}}, "warnings": ["Nothing tests how far the two crystals would react in time, or whether this interface could be grown. Other faces, endings or oxygen contents can give very different values."], "caution": "Some of these results are doubtful; see the notes after them.", "substrate": {"formula": "RbHgF3", "space_group": "Pm-3m", "lattice_lengths_A": [4.53, 4.53, 4.53], "face": "(100)", "cells_in_the_ending": 1, "outer_planes_before_relaxing": "HgF₂, RbF at 2.3 Å", "on_the_relaxed_bare_face": "each element's outermost atom lies at a depth of 0.0 Å for F, 0.1 Å for Hg and 2.5 Å for Rb", "hse06_gap_eV": 2.22, "r2scan_rvv10_gap_without_spin_orbit_coupling_eV": 1.08, "spin_orbit_coupling_included": true, "bare_ionisation_energy_eV": 6.86, "bare_electron_affinity_eV": 4.64}, "film": {"formula": "SiC", "space_group": "P6_3mc (4H)", "lattice_lengths_A": [3.074, 3.074, 10.063], "face": "(10-10)", "cells_in_the_ending": 1, "outer_planes_before_relaxing": "SiC, Si₂C₂ at 0.9 Å, SiC at 1.8 Å, SiC at 2.7 Å", "on_the_relaxed_bare_face": "each element's outermost atom lies at a depth of 0.0 Å for C and 0.0 Å for Si", "note": "The lattice lengths are the unstrained crystal's, and the bare levels the strained film's.", "hse06_gap_eV": 3.14, "r2scan_rvv10_gap_without_spin_orbit_coupling_eV": 2.57, "spin_orbit_coupling_included": false, "bare_ionisation_energy_eV": 6.22, "bare_electron_affinity_eV": 3.08}, "fit": "2 cells of SiC(10-10) on 3 of RbHgF₃(100), with [1-210] along [011], in 61.5 Å² and 187 atoms; the film is strained by +4.2% and −4.5% in the plane and −0.3% along its normal", "values": {"valence_offset_eV": 0.2, "conduction_offset_eV": 1.12, "work_of_separation_J_per_m2": 3.2, "shortest_distance_across_A": 1.61, "interface_dipole_eV": -0.43, "alignment": "staggered (type II), with the lower conduction edge in RbHgF₃ and the higher valence edge in SiC"}, "standard_errors": {}, "definitions": {"valence_offset_eV": "The film's valence edge less the substrate's.", "conduction_offset_eV": "The film's conduction edge less the substrate's.", "work_of_separation_J_per_m2": "The energy to part the interface into two relaxed slabs, with the film still strained.", "shortest_distance_across_A": "The shortest distance between an atom of the substrate and one of the film.", "interface_dipole_eV": "How far joining raises the film's levels against the substrate's, from where a common vacuum level puts them."}, "search": ["the learned potential PET-MAD, with D3's dispersion, relaxed 32 placings of 2 pairs of endings, and has a work of separation of 3.50 J/m² for this one", "RbHgF₃ ends, before relaxing and in one cell of its face, in HgF₂, RbF at 2.3 Å", "SiC ends, before relaxing and in one cell of its face, in SiC, Si₂C₂ at 0.9 Å, SiC at 1.8 Å, SiC at 2.7 Å"], "other_endings": [], "bonding": "shortest distance across 1.61 Å (Si–F, the film's atom first); contacts within 1.17 times their covalent radii and 0.7 Å of both atoms' shortest: Si–F 4.9 per nm² at 1.61–1.62 Å, C–Hg 3.2 per nm² at 2.15–2.19 Å, Si–Hg 1.6 per nm² at 2.37 Å", "structure": {"cell_A": [[4.53, 4.53, 0.0], [-9.059, 4.53, 0.0], [0.0, 0.0, 53.76]], "symbols": "Rb F Hg F F Rb F Hg F F Rb F Hg F F Rb F Hg F F Rb F Hg F F Rb F Hg F F Rb F Hg F F Rb F Hg F F Rb F Hg F F Rb F Hg F F Rb F Hg F F Rb F Hg F F Rb F Hg F F Rb F Hg F F Rb F Hg F F Si C Si Si C C Si C Si C Si Si C C Si C Si C Si Si C C Si C Si C Si Si C C Si C Si C Si Si C C Si C Si C Si Si C C Si C Si C Si Si C C Si C Si C Si Si C C Si C Si C Si Si C C Si C Si C Si Si C C Si C Si C Si Si C C Si C Si C Si Si C C Si C Si C Si Si C C Si C Si C Si Si C C Si C", "substrate_atoms": 75, "positions_from_the_learned_potential_A": [[-4.54, 4.52, 7.38], [-2.28, 6.8, 6.96], [-2.27, 6.79, 9.18], [-4.54, 6.78, 9.3], [-2.29, 4.53, 9.3], [-4.54, 4.52, 11.54], [-2.26, 6.8, 11.45], [-2.26, 6.79, 13.71], [-4.53, 6.79, 13.71], [-2.26, 4.53, 13.71], [-4.53, 4.53, 15.98], [-2.26, 6.79, 15.98], [-2.26, 6.79, 18.24], [-4.53, 6.79, 18.24], [-2.26, 4.53, 18.24], [-4.53, 4.53, 20.51], [-2.26, 6.79, 20.51], [-2.26, 6.79, 22.77], [-4.53, 6.79, 22.77], [-2.26, 4.53, 22.77], [-4.58, 4.27, 25.0], [-2.34, 7.1, 24.93], [-1.43, 5.64, 28.18], [-3.86, 6.62, 28.62], [-2.33, 4.4, 26.47], [4.52, 4.52, 7.38], [2.25, 2.27, 6.96], [2.26, 2.26, 9.18], [-0.01, 2.25, 9.3], [-6.82, 4.53, 9.3], [-4.54, 9.05, 11.54], [2.26, 2.27, 11.45], [2.26, 2.26, 13.71], [-0.0, 2.26, 13.71], [-6.79, 4.53, 13.71], [0.0, 0.0, 15.98], [2.26, 2.26, 15.98], [2.26, 2.26, 18.24], [-0.0, 2.26, 18.24], [-6.79, 4.53, 18.24], [0.0, 0.0, 20.51], [2.26, 2.26, 20.51], [2.26, 2.26, 22.77], [-0.0, 2.26, 22.77], [-6.79, 4.53, 22.77], [-8.94, 4.48, 24.76], [-6.14, 6.66, 25.05], [2.3, 2.5, 27.06], [0.24, 2.41, 26.09], [-6.03, 4.31, 28.63], [-0.01, 4.52, 7.38], [-2.28, 2.27, 6.96], [-2.27, 2.26, 9.18], [-0.01, 6.78, 9.3], [2.24, 4.53, 9.3], [-0.01, 4.52, 11.54], [-2.26, 2.27, 11.45], [-2.26, 2.26, 13.71], [-0.0, 6.79, 13.71], [2.26, 4.53, 13.71], [-0.0, 4.53, 15.98], [-2.26, 2.26, 15.98], [-2.26, 2.26, 18.24], [-0.0, 6.79, 18.24], [2.26, 4.53, 18.24], [-0.0, 4.53, 20.51], [-2.26, 2.26, 20.51], [-2.26, 2.26, 22.77], [-0.0, 6.79, 22.77], [2.26, 4.53, 22.77], [-0.18, 4.74, 24.76], [-2.37, 1.8, 25.15], [-1.99, 2.25, 27.23], [-0.1, 6.57, 26.86], [-8.77, 4.75, 27.86], [-3.6, 4.16, 46.76], [-4.82, 5.38, 46.8], [-6.48, 4.78, 46.24], [1.71, 5.65, 45.96], [3.55, 3.8, 46.01], [-4.14, 2.43, 46.27], [-0.13, 0.69, 45.19], [-1.44, 2.0, 45.12], [-2.45, 5.27, 44.3], [-3.74, 6.57, 44.31], [-5.25, 5.81, 43.42], [-1.86, 2.42, 43.37], [0.25, 0.31, 43.37], [-3.16, 3.72, 43.44], [3.25, 4.1, 42.54], [1.93, 5.42, 42.55], [-3.56, 4.12, 41.62], [-4.86, 5.42, 41.6], [-6.39, 4.68, 40.74], [1.54, 5.81, 40.77], [3.64, 3.72, 40.76], [-4.29, 2.59, 40.75], [-0.16, 0.72, 39.89], [-1.47, 2.03, 39.91], [-2.42, 5.25, 38.96], [-3.73, 6.56, 38.95], [-5.25, 5.81, 38.08], [-1.86, 2.42, 38.12], [0.24, 0.32, 38.1], [-3.16, 3.72, 38.1], [3.24, 4.12, 37.24], [1.93, 5.43, 37.25], [-3.56, 4.12, 36.31], [-4.86, 5.42, 36.29], [-6.39, 4.68, 35.43], [1.54, 5.81, 35.46], [3.64, 3.72, 35.45], [-4.29, 2.59, 35.44], [-0.16, 0.72, 34.58], [-1.47, 2.03, 34.6], [-2.42, 5.25, 33.65], [-3.73, 6.56, 33.64], [-5.25, 5.81, 32.78], [-1.87, 2.42, 32.8], [0.24, 0.31, 32.8], [-3.15, 3.75, 32.78], [3.23, 4.13, 31.94], [1.94, 5.43, 31.96], [-3.54, 4.13, 30.92], [-4.86, 5.43, 30.99], [-4.12, 6.94, 30.18], [-0.74, 3.56, 30.12], [1.38, 1.4, 30.15], [-1.99, 4.89, 30.16], [-0.17, 0.72, 29.32], [-1.46, 2.0, 29.29], [-1.34, 6.42, 46.76], [-2.55, 7.64, 46.8], [-4.22, 7.05, 46.24], [-0.56, 3.38, 45.96], [1.29, 1.54, 46.01], [-1.88, 4.7, 46.27], [2.14, 2.95, 45.19], [0.83, 4.27, 45.12], [-4.71, 3.01, 44.3], [-6.01, 4.3, 44.31], [-2.98, 8.07, 43.42], [0.41, 4.68, 43.37], [2.51, 2.58, 43.37], [-0.89, 5.98, 43.44], [0.99, 1.84, 42.54], [-0.33, 3.16, 42.55], [-1.29, 6.38, 41.62], [-2.6, 7.69, 41.6], [-4.12, 6.95, 40.74], [-0.72, 3.55, 40.77], [1.37, 1.45, 40.76], [-2.03, 4.85, 40.75], [2.1, 2.99, 39.89], [0.8, 4.29, 39.91], [-4.69, 2.99, 38.96], [-6.0, 4.29, 38.95], [-2.99, 8.08, 38.08], [0.41, 4.68, 38.12], [2.5, 2.59, 38.1], [-0.89, 5.98, 38.1], [0.97, 1.85, 37.24], [-0.33, 3.16, 37.25], [-1.29, 6.38, 36.31], [-2.6, 7.69, 36.29], [-4.12, 6.95, 35.43], [-0.72, 3.55, 35.46], [1.37, 1.45, 35.45], [-2.03, 4.85, 35.44], [2.1, 2.99, 34.58], [0.8, 4.29, 34.6], [-4.67, 2.99, 33.64], [-5.99, 4.29, 33.64], [-2.98, 8.07, 32.78], [0.41, 4.68, 32.79], [2.51, 2.58, 32.8], [-0.89, 5.98, 32.82], [0.96, 1.85, 31.94], [-0.35, 3.14, 31.96], [-1.26, 6.39, 31.01], [-2.6, 7.68, 30.99], [-6.36, 4.65, 30.16], [1.49, 5.85, 30.09], [3.66, 3.71, 30.16], [-4.28, 2.59, 30.31], [2.06, 3.02, 29.38], [0.81, 4.27, 29.47]], "relaxed_positions_A": [[-4.54, 4.52, 7.38], [-2.28, 6.8, 6.96], [-2.27, 6.79, 9.18], [-4.54, 6.78, 9.3], [-2.29, 4.53, 9.3], [-4.54, 4.52, 11.54], [-2.26, 6.8, 11.45], [-2.26, 6.79, 13.71], [-4.53, 6.79, 13.71], [-2.26, 4.53, 13.71], [-4.53, 4.53, 15.98], [-2.26, 6.79, 15.98], [-2.26, 6.79, 18.24], [-4.53, 6.79, 18.24], [-2.26, 4.53, 18.24], [-4.53, 4.53, 20.51], [-2.26, 6.79, 20.51], [-2.26, 6.79, 22.77], [-4.53, 6.79, 22.77], [-2.26, 4.53, 22.77], [-4.57, 4.28, 24.95], [-2.32, 7.1, 24.93], [-1.44, 5.63, 28.17], [-3.86, 6.6, 28.62], [-2.31, 4.41, 26.44], [4.52, 4.52, 7.38], [2.25, 2.27, 6.96], [2.26, 2.26, 9.18], [-0.01, 2.25, 9.3], [-6.82, 4.53, 9.3], [-4.54, 9.05, 11.54], [2.26, 2.27, 11.45], [2.26, 2.26, 13.71], [0.0, 2.26, 13.71], [-6.79, 4.53, 13.71], [0.0, 0.0, 15.98], [2.26, 2.26, 15.98], [2.26, 2.26, 18.24], [0.0, 2.26, 18.24], [-6.79, 4.53, 18.24], [0.0, 0.0, 20.51], [2.26, 2.26, 20.51], [2.26, 2.26, 22.77], [0.0, 2.26, 22.77], [-6.79, 4.53, 22.77], [-8.93, 4.47, 24.73], [-6.15, 6.64, 25.04], [2.28, 2.52, 27.03], [0.22, 2.41, 26.03], [-5.98, 4.28, 28.65], [-0.01, 4.52, 7.38], [-2.28, 2.27, 6.96], [-2.27, 2.26, 9.18], [-0.01, 6.78, 9.3], [2.24, 4.53, 9.3], [-0.01, 4.52, 11.54], [-2.26, 2.27, 11.45], [-2.26, 2.26, 13.71], [0.0, 6.79, 13.71], [2.26, 4.53, 13.71], [0.0, 4.53, 15.98], [-2.26, 2.26, 15.98], [-2.26, 2.26, 18.24], [0.0, 6.79, 18.24], [2.26, 4.53, 18.24], [0.0, 4.53, 20.51], [-2.26, 2.26, 20.51], [-2.26, 2.26, 22.77], [0.0, 6.79, 22.77], [2.26, 4.53, 22.77], [-0.18, 4.74, 24.72], [-2.39, 1.8, 25.12], [-1.97, 2.25, 27.19], [-0.09, 6.53, 26.87], [-8.75, 4.74, 27.84], [-3.61, 4.16, 46.77], [-4.83, 5.38, 46.8], [-6.5, 4.78, 46.25], [1.7, 5.65, 45.96], [3.54, 3.8, 46.01], [-4.15, 2.43, 46.27], [-0.14, 0.69, 45.19], [-1.45, 2.0, 45.13], [-2.46, 5.27, 44.3], [-3.75, 6.57, 44.31], [-5.26, 5.81, 43.43], [-1.87, 2.42, 43.38], [0.24, 0.31, 43.37], [-3.17, 3.72, 43.45], [3.24, 4.1, 42.55], [1.92, 5.42, 42.55], [-3.57, 4.12, 41.62], [-4.87, 5.42, 41.6], [-6.4, 4.68, 40.74], [1.53, 5.81, 40.78], [3.63, 3.72, 40.76], [-4.3, 2.59, 40.76], [-0.17, 0.72, 39.9], [-1.48, 2.03, 39.91], [-2.44, 5.25, 38.97], [-3.74, 6.56, 38.95], [-5.26, 5.81, 38.09], [-1.87, 2.42, 38.12], [0.23, 0.32, 38.11], [-3.17, 3.72, 38.1], [3.23, 4.12, 37.24], [1.92, 5.43, 37.26], [-3.57, 4.12, 36.31], [-4.87, 5.42, 36.3], [-6.4, 4.68, 35.43], [1.53, 5.81, 35.47], [3.63, 3.72, 35.45], [-4.3, 2.59, 35.45], [-0.17, 0.72, 34.59], [-1.48, 2.03, 34.6], [-2.43, 5.26, 33.67], [-3.74, 6.56, 33.64], [-5.26, 5.81, 32.78], [-1.87, 2.43, 32.81], [0.23, 0.31, 32.8], [-3.15, 3.74, 32.79], [3.22, 4.12, 31.93], [1.92, 5.43, 31.95], [-3.54, 4.16, 30.95], [-4.87, 5.43, 30.99], [-4.12, 6.94, 30.17], [-0.74, 3.55, 30.13], [1.39, 1.4, 30.14], [-1.98, 4.89, 30.16], [-0.16, 0.71, 29.3], [-1.44, 2.0, 29.26], [-1.35, 6.42, 46.77], [-2.56, 7.64, 46.8], [-4.23, 7.04, 46.25], [-0.57, 3.38, 45.96], [1.28, 1.54, 46.01], [-1.89, 4.69, 46.27], [2.13, 2.95, 45.19], [0.82, 4.26, 45.13], [-4.72, 3.01, 44.3], [-6.02, 4.3, 44.31], [-2.99, 8.07, 43.43], [0.4, 4.68, 43.38], [2.5, 2.58, 43.37], [-0.9, 5.98, 43.45], [0.98, 1.84, 42.55], [-0.34, 3.16, 42.55], [-1.3, 6.38, 41.62], [-2.61, 7.69, 41.6], [-4.13, 6.94, 40.74], [-0.73, 3.55, 40.78], [1.36, 1.45, 40.76], [-2.04, 4.85, 40.76], [2.09, 2.99, 39.9], [0.79, 4.29, 39.91], [-4.7, 2.99, 38.97], [-6.01, 4.29, 38.95], [-3.0, 8.08, 38.09], [0.4, 4.68, 38.12], [2.49, 2.59, 38.11], [-0.9, 5.98, 38.1], [0.96, 1.85, 37.24], [-0.34, 3.16, 37.26], [-1.3, 6.38, 36.31], [-2.61, 7.69, 36.3], [-4.13, 6.94, 35.43], [-0.73, 3.55, 35.47], [1.36, 1.45, 35.45], [-2.04, 4.85, 35.45], [2.09, 2.99, 34.59], [0.79, 4.29, 34.6], [-4.69, 2.99, 33.65], [-6.0, 4.29, 33.64], [-3.0, 8.07, 32.78], [0.39, 4.67, 32.8], [2.49, 2.58, 32.79], [-0.9, 5.98, 32.83], [0.96, 1.84, 31.93], [-0.35, 3.13, 31.95], [-1.27, 6.38, 31.03], [-2.59, 7.67, 30.99], [-6.37, 4.65, 30.17], [1.53, 5.85, 30.07], [3.66, 3.71, 30.14], [-4.25, 2.58, 30.36], [2.09, 2.99, 29.34], [0.84, 4.25, 29.5]], "largest_force_eV_per_A": 0.078}, "notes_on_the_results": {"warnings": ["The joined cell has next to no gap in r²SCAN, so the offsets depend on how the states there are filled.", "The joined cell has rearranged, moving an atom of F in RbHgF₃ by 2.6 Å, and another search could end elsewhere.", "The crystals have begun to react or mix, and the values include that. These atoms have lost at least half of their shortest bonds to their own crystal, and are bonded to the other: 3 F of RbHgF₃ (from Hg to Si) and 1 Hg of RbHgF₃ (from F to Si).", "Alone, the slab of RbHgF₃ has rearranged, moving an atom of F by 1.8 Å. Its bare levels are that slab's, and the work is measured against it."]}, "run_times": ["structure search with the learned potential PET-MAD and D3 (187 atoms): 874 s on 16 vCPUs (AMD EPYC).", "r²SCAN+rVV10 potentials and edges of a bulk crystal in our DFT code, 2 runs (5 to 8 atoms): 4 to 9 s each on 16 vCPUs (AMD EPYC).", "HSE06 band edges of a bulk crystal in our DFT code, 2 runs (5 to 8 atoms): 5 to 6 s each on 16 vCPUs (AMD EPYC).", "r²SCAN+rVV10 relaxation of a slab in our DFT code, 3 runs (75 to 187 atoms): 113 to 681 s each on 16 vCPUs (Intel Xeon).", "r²SCAN+rVV10 single point of a slab in our DFT code, 3 runs (75 to 187 atoms): 33 to 197 s each on 16 vCPUs (Intel Xeon)."]}